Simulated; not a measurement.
{"series": "Single impacts of Xe on bare Si(100), with buckled dimers (p(2×2)), along the normal, aimed at a point 0.1 Å from the highest Si atom", "what_changes": "the impact's energy", "about": "These values are gathered from the members' own records, and the series may have further members that aren't given here. A pair of members is compared in the methods that have both. The methods disagree on it if two put it in opposite orders, each by more than any stated margin, and it's otherwise too close to tell if one is within that margin. Signs are counted likewise. A percentage is null where the mean size is within the margin. Agreement between methods doesn't show that they're right.", "quantities": [{"quantity": "the share of its energy that the projectile takes away, in %", "methods_and_checks": ["Each value is from one trajectory of a neutral atom into a slab at rest, by Born–Oppenheimer dynamics in VASP in the functional that is named. It hasn't been checked against measurements. The periodic cells are small, which can change what leaves and the damage. Such cells were tested against much larger ones with Ar, on a learned potential. Where either cell lost an atom off its top, both lost as many in about 70%. The counts of broken bonds differed by 28% of their mean. Bonds are judged by distance."], "members": [{"member": "25 eV", "note": "In r²SCAN: The Xe is reflected, and keeps 3.41 eV (13.7% of its energy). Nothing else leaves within 593 fs. Once relaxed, atoms of the slab that have moved by over 1 Å: 3 Si (the deepest began 4.3 Å beneath the host's top), of which 1 took a like atom's place. The furthest move is 4.67 Å. Bonds between its remaining atoms that are broken: 5 Si–Si. New ones: 11 Si–Si (2.35 to 2.70 Å). Its own record lists a doubt.", "r²SCAN": 13.7, "PBEsol": 5.9, "RPBE": 17.6}, {"member": "50 eV", "note": "In r²SCAN: The Xe is still trapped at the end, and once relaxed lies 4.4 Å beneath the host's top, 3.01 Å from the nearest Si. Nothing leaves within 546 fs. Once relaxed, atoms of the slab that have moved by over 1 Å: 7 Si (the deepest began 8.2 Å beneath the host's top). The furthest move is 7.20 Å. Bonds between its remaining atoms that are broken: 15 Si–Si. New ones: 26 Si–Si (2.25 to 2.74 Å). Its own record lists a doubt.", "r²SCAN": 0.0}]}, {"quantity": "the projectile's greatest depth beneath the host's highest atom, in Å", "methods_and_checks": ["Each value is from one trajectory of a neutral atom into a slab at rest, by Born–Oppenheimer dynamics in VASP in the functional that is named. It hasn't been checked against measurements."], "members": [{"member": "25 eV", "note": "Its own record lists a doubt.", "r²SCAN": 2.11, "PBEsol": 2.24, "RPBE": 2.22}, {"member": "50 eV", "note": "Its own record lists a doubt.", "r²SCAN": 5.56}]}, {"quantity": "the greatest kinetic energy of any of the slab's atoms, in eV", "methods_and_checks": ["Each value is from one trajectory of a neutral atom into a slab at rest, by Born–Oppenheimer dynamics in VASP in the functional that is named. It hasn't been checked against measurements."], "members": [{"member": "25 eV", "note": "Its own record lists a doubt.", "r²SCAN": 9.44, "PBEsol": 10.11, "RPBE": 9.28}, {"member": "50 eV", "note": "Its own record lists a doubt.", "r²SCAN": 22.61}]}, {"quantity": "the potential energy at the step with the greatest force on the projectile, in eV", "methods_and_checks": ["Single points in VASP on structures from one r²SCAN trajectory for each member, counted from the slab at rest and the projectile far away. All the methods share those structures, and what an impact leaves is partly chance, so their agreement doesn't make a jump between members a trend. No such energy has been checked against a measurement."], "members": [{"member": "25 eV", "note": "Its own record lists a doubt.", "r²SCAN": 4.21, "r²SCAN+rVV10": 4.02, "PBEsol": 3.67, "RPBE": 4.64}, {"member": "50 eV", "note": "Its own record lists a doubt.", "r²SCAN": 8.47, "r²SCAN+rVV10": 8.27, "PBEsol": 7.83, "RPBE": 8.89, "HSE06": 8.55}], "agreement": {"margin": 0.2, "all methods": {"on_each_member's_sign": {"agree": 2, "disagree": 0}, "on_each_pair's_order": {"agree": 1, "disagree": 0}}, "r²SCAN+rVV10 against r²SCAN": {"on_each_member's_sign": {"agree": 2, "disagree": 0}, "on_each_pair's_order": {"agree": 1, "disagree": 0}, "mean_difference": -0.195, "mean_absolute_difference_as_percent_of_the_mean_size": 3.1, "mean_absolute_difference_in_changes_between_members_as_percent_of_their_mean_size": 0.2}, "PBEsol against r²SCAN": {"on_each_member's_sign": {"agree": 2, "disagree": 0}, "on_each_pair's_order": {"agree": 1, "disagree": 0}, "mean_difference": -0.59, "mean_absolute_difference_as_percent_of_the_mean_size": 9.3, "mean_absolute_difference_in_changes_between_members_as_percent_of_their_mean_size": 2.3}, "RPBE against r²SCAN": {"on_each_member's_sign": {"agree": 2, "disagree": 0}, "on_each_pair's_order": {"agree": 1, "disagree": 0}, "mean_difference": 0.425, "mean_absolute_difference_as_percent_of_the_mean_size": 6.7, "mean_absolute_difference_in_changes_between_members_as_percent_of_their_mean_size": 0.2}}}, {"quantity": "the lasting energy of the relaxed slab and of all that left it, in eV", "methods_and_checks": ["Single points in VASP on structures from one r²SCAN trajectory for each member, counted from the slab at rest and the projectile far away. All the methods share those structures, and what an impact leaves is partly chance, so their agreement doesn't make a jump between members a trend. No such energy has been checked against a measurement. The periodic cells are small, which can change what leaves and the damage. Such cells were tested against much larger ones with Ar, on a learned potential. Where either cell lost an atom off its top, both lost as many in about 70%. The counts of broken bonds differed by 28% of their mean. Bonds are judged by distance."], "members": [{"member": "25 eV", "note": "One k-point couples the damage to its periodic images, so each method's value includes +1.35 eV, by which a shifted 2×2 mesh changes r²SCAN's on the same structures. Its own record lists a doubt.", "r²SCAN": 6.15, "r²SCAN+rVV10": 6.01, "PBEsol": 4.31, "RPBE": 5.59}, {"member": "50 eV", "note": "One k-point couples the damage to its periodic images, so each method's value includes +1.74 eV, by which a shifted 2×2 mesh changes r²SCAN's on the same structures. Its own record lists a doubt.", "r²SCAN": 15.74, "r²SCAN+rVV10": 15.25, "PBEsol": 12.21, "RPBE": 14.73}], "agreement": {"margin": 0.3, "all methods": {"on_each_member's_sign": {"agree": 2, "disagree": 0}, "on_each_pair's_order": {"agree": 1, "disagree": 0}}, "r²SCAN+rVV10 against r²SCAN": {"on_each_member's_sign": {"agree": 2, "disagree": 0}, "on_each_pair's_order": {"agree": 1, "disagree": 0}, "mean_difference": -0.315, "mean_absolute_difference_as_percent_of_the_mean_size": 2.9, "mean_absolute_difference_in_changes_between_members_as_percent_of_their_mean_size": 3.6}, "PBEsol against r²SCAN": {"on_each_member's_sign": {"agree": 2, "disagree": 0}, "on_each_pair's_order": {"agree": 1, "disagree": 0}, "mean_difference": -2.69, "mean_absolute_difference_as_percent_of_the_mean_size": 24.5, "mean_absolute_difference_in_changes_between_members_as_percent_of_their_mean_size": 17.6}, "RPBE against r²SCAN": {"on_each_member's_sign": {"agree": 2, "disagree": 0}, "on_each_pair's_order": {"agree": 1, "disagree": 0}, "mean_difference": -0.785, "mean_absolute_difference_as_percent_of_the_mean_size": 7.2, "mean_absolute_difference_in_changes_between_members_as_percent_of_their_mean_size": 4.7}}}]}